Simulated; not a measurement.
{"property": "wetting of a surface by a metal: the energies of its first pseudomorphic layers", "metal": "Ta", "substrate": "Al(100)", "series": ["Whole layers on Al(100), by the metal", "Whole layers of Ta, by the substrate"], "slab": "The slab was cut from the bulk crystal, and its lowest 2 atoms are held. Its cell has 9 atoms.", "method": "Plane-wave PAW DFT, with a dipole correction, a 17×17 k-mesh and 0.15 eV of Gaussian smearing, from which the energies are extrapolated to none. r²SCAN+rVV10 (cutoff 450 eV) chose the structures. PBEsol (420 eV), rev-vdW-DF2 (420 eV) and RPBE (420 eV) relaxed those again wherever they give a value, with no wider search. Each of these has its own lattice constant. In the DFT code each final energy had a search for lower electronic states with collinear spins, which doesn't try every magnetic order. There is no spin–orbit, zero-point or thermal term, and no vibrations were calculated. The free atom is in each method's lowest state, which needn't be the real atom's.", "search": "Each layer has one atom in the face's smallest cell. It was relaxed from each deep hollow of the best stack so far. The stacks of two and three were also built whole on the clean slab, with each layer in either of its two deepest places, and relaxed. Each method then relaxed the best again from a shifted start with no symmetry, while the other places may be saddles. The buried layer began as the first, with its atom and the substrate's top one swapped. The face's smallest cell allows nothing with a longer period, such as a slightly denser or looser layer, a dislocation, a ripple, or an alloy or antiferromagnetic order within a layer, any of which could lie lower. The clean face is unreconstructed too, which favours wetting where the real one reconstructs.", "definitions": "A layer's energy is the best stack's with it less the best without it, for each atom, over the unstrained bulk metal. If the first is negative, a whole layer is lower than large islands on this bare surface, so the metal wets it in equilibrium. If it's positive, this pseudomorphic layer alone doesn't wet.", "known_errors": "This method missed our own mark against measurements. In r²SCAN+rVV10 the first layer's sign gave the observed growth in 29 of 35 pairs, and wrongly said 'wets' in 1 and 'does not wet' in 5, while guessing that metals alone are wetted gets 29. Most of the latter misses are cobalt's. Real growth needn't be in equilibrium, and no nitride or carbide was among those pairs. On twelve of their own faces, metals' layers, which should be zero, were within 0.04 eV of it (about 1% of their cohesive energies). The smallest cell can hold a layer that isn't stable. ", "layers'_energies_over_the_bulk_metal_eV": {"layer 1": {"r²SCAN+rVV10": 0.78, "PBEsol": 0.8, "rev-vdW-DF2": 0.83, "RPBE": 0.73}, "layer 2": {"r²SCAN+rVV10": 0.04, "PBEsol": 0.05, "rev-vdW-DF2": 0.04, "RPBE": 0.02}, "layer 3": {"r²SCAN+rVV10": 0.12, "PBEsol": 0.14, "rev-vdW-DF2": 0.14, "RPBE": 0.12}}, "agreement_on_the_sign": {"layer 1": "all 4 methods agree", "layer 2": "too close to tell, as a value is within 0.04 eV of zero", "layer 3": "all 4 methods agree"}, "first_layer's_change_of_the_surface_energy_J_per_m2": {"r²SCAN+rVV10": 1.56, "PBEsol": 1.59, "rev-vdW-DF2": 1.63, "RPBE": 1.41}, "first_layer's_binding_against_free_atoms_eV": {"r²SCAN+rVV10": 7.53, "PBEsol": 8.13, "rev-vdW-DF2": 7.42, "RPBE": 6.75}, "first_layer_buried_under_the_substrate's_top_layer_over_lying_on_it_eV": {"r²SCAN+rVV10": -1.03, "PBEsol": -1.0, "rev-vdW-DF2": -1.0, "RPBE": -0.92}, "free_atom's_unpaired_electrons": {"r²SCAN+rVV10": 3.0, "PBEsol": 3.0, "rev-vdW-DF2": 3.0, "RPBE": 3.0}, "bulk_metal_cohesive_energy_eV": {"r²SCAN+rVV10": 8.31, "PBEsol": 8.93, "rev-vdW-DF2": 8.26, "RPBE": 7.48}, "in_r²SCAN+rVV10": {"surface_cell_ang": [[2.821, 0.0], [0.0, 2.821]], "bulk_metal": "bcc, with a = 3.294 Å", "principal_strains_of_the_layers_percent": {"against its own bcc (100)": [-14.4, -14.4], "against fcc (100) at the same volume per atom": [-3.9, -3.9]}, "clean_slab": {"work_function_eV": 4.38}, "with 1 layer": {"neighbours_beneath_from_the_first_layer_up": ["4 Al at 2.79 Å, and straight above Al at a depth of 4.01 Å"], "Hirshfeld_moments_from_the_first_layer_up_muB": [0.0], "top_layer's_d_band_centre_within_-10_to_8_eV_of_the_Fermi_level_eV": 0.8, "work_function_eV": 5.41, "atoms_ang": ["Al 0.000 0.000 2.000", "Al 1.410 1.410 3.995", "Al 0.000 0.000 5.986", "Al 1.410 1.410 7.969", "Al 0.000 0.000 9.963", "Al 1.410 1.410 11.943", "Al 0.000 0.000 13.924", "Al 1.410 1.410 15.942", "Al 0.000 0.000 18.004", "Ta 1.410 1.410 19.954"]}, "with 2 layers": {"neighbours_beneath_from_the_first_layer_up": ["4 Al at 2.86 Å, and straight above Al at a depth of 4.10 Å", "4 Ta at 2.99 Å, and straight above Al at a depth of 4.28 Å"], "Hirshfeld_moments_from_the_first_layer_up_muB": [0.0, 0.0], "top_layer's_d_band_centre_within_-10_to_8_eV_of_the_Fermi_level_eV": 1.06, "work_function_eV": 5.07, "atoms_ang": ["Al 0.000 0.000 2.000", "Al 1.410 1.410 3.995", "Al 0.000 0.000 5.990", "Al 1.410 1.410 7.974", "Al 0.000 0.000 9.975", "Al 1.410 1.410 11.956", "Al 0.000 0.000 13.945", "Al 1.410 1.410 15.952", "Al 0.000 0.000 18.004", "Ta 1.410 1.410 20.055", "Ta 2.821 2.821 22.286"]}, "with 3 layers": {"neighbours_beneath_from_the_first_layer_up": ["4 Al at 2.83 Å, and straight above Al at a depth of 4.05 Å", "4 Ta at 3.10 Å, and straight above Al at a depth of 4.39 Å", "4 Ta at 2.98 Å, and straight above Ta at a depth of 4.59 Å"], "Hirshfeld_moments_from_the_first_layer_up_muB": [0.0, 0.0, 0.0], "top_layer's_d_band_centre_within_-10_to_8_eV_of_the_Fermi_level_eV": 1.03, "work_function_eV": 4.9, "atoms_ang": ["Al 0.000 0.000 2.000", "Al 1.410 1.410 3.995", "Al 0.000 0.000 5.987", "Al 1.410 1.410 7.968", "Al 0.000 0.000 9.965", "Al 1.410 1.410 11.945", "Al 0.000 0.000 13.924", "Al 1.410 1.410 15.943", "Al 0.000 0.000 17.980", "Ta 1.410 1.410 19.993", "Ta 2.821 2.821 22.372", "Ta 4.232 4.232 24.586"]}, "with the buried layer": {"top_atoms_ang": ["Al 0.000 0.000 13.894", "Al 1.410 1.410 15.945", "Ta 0.000 0.000 17.994", "Al 1.410 1.410 20.027"]}}, "run_times": ["r²SCAN+rVV10 relaxation of a bulk metal in the DFT code, 2 runs (1 atoms): 7 to 12 s each on 8 vCPUs (AMD EPYC).", "r²SCAN+rVV10 relaxation of a clean slab (9 atoms): 28 s on 16 vCPUs (AMD EPYC).", "r²SCAN+rVV10 relaxation of whole layers, with the search for lower states, in the DFT code, 16 runs (10 to 12 atoms): 58 to 792 s each on 8 vCPUs (AMD EPYC, AMD EPYC 9755, Intel Xeon).", "r²SCAN+rVV10 relaxation of whole layers from a shifted start, with no symmetry, in the DFT code, 8 runs (10 to 12 atoms): 47 to 97 s each on 8 vCPUs (AMD EPYC).", "PBEsol relaxation of a bulk metal in the DFT code, 2 runs (1 atoms): 5 to 8 s each on 8 vCPUs (AMD EPYC).", "PBEsol relaxation of a clean slab (9 atoms): 7 s on 16 vCPUs (AMD EPYC).", "PBEsol relaxation of whole layers, with the search for lower states, in the DFT code, 4 runs (10 to 12 atoms): 30 to 76 s each on 8 vCPUs (AMD EPYC, Intel Xeon).", "PBEsol relaxation of whole layers from a shifted start, with no symmetry, in the DFT code, 4 runs (10 to 12 atoms): 23 to 67 s each on 8 vCPUs (AMD EPYC).", "rev-vdW-DF2 relaxation of a bulk metal in the DFT code, 2 runs (1 atoms): 6 to 11 s each on 8 vCPUs (AMD EPYC).", "rev-vdW-DF2 relaxation of a clean slab (9 atoms): 8 s on 16 vCPUs (AMD EPYC).", "rev-vdW-DF2 relaxation of whole layers, with the search for lower states, in the DFT code, 4 runs (10 to 12 atoms): 38 to 51 s each on 8 vCPUs (AMD EPYC).", "rev-vdW-DF2 relaxation of whole layers from a shifted start, with no symmetry, in the DFT code, 4 runs (10 to 12 atoms): 35 to 50 s each on 8 vCPUs (AMD EPYC).", "RPBE relaxation of a bulk metal in the DFT code, 2 runs (1 atoms): 6 to 9 s each on 8 vCPUs (AMD EPYC).", "RPBE relaxation of a clean slab (9 atoms): 6 s on 16 vCPUs (AMD EPYC).", "RPBE relaxation of whole layers, with the search for lower states, in the DFT code, 4 runs (10 to 12 atoms): 29 to 65 s each on 8 vCPUs (AMD EPYC).", "RPBE relaxation of whole layers from a shifted start, with no symmetry, in the DFT code, 4 runs (10 to 12 atoms): 26 to 49 s each on 8 vCPUs (AMD EPYC).", "r²SCAN+rVV10 single point of a clean slab, with the search for lower states, in the DFT code (9 atoms): 28 s on 16 vCPUs (AMD EPYC).", "r²SCAN+rVV10 states of a free atom in the DFT code (1 atoms): 49 s on 8 vCPUs (AMD EPYC).", "PBEsol single point of a clean slab, with the search for lower states, in the DFT code (9 atoms): 17 s on 16 vCPUs (AMD EPYC).", "PBEsol states of a free atom in the DFT code (1 atoms): 16 s on 8 vCPUs (AMD EPYC).", "rev-vdW-DF2 single point of a clean slab, with the search for lower states, in the DFT code (9 atoms): 21 s on 16 vCPUs (AMD EPYC).", "rev-vdW-DF2 states of a free atom in the DFT code (1 atoms): 31 s on 8 vCPUs (AMD EPYC).", "RPBE single point of a clean slab, with the search for lower states, in the DFT code (9 atoms): 20 s on 16 vCPUs (AMD EPYC).", "RPBE states of a free atom in the DFT code (1 atoms): 17 s on 8 vCPUs (AMD EPYC)."]}